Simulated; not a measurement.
{"reaction": "Si(OCH3)4 + HI → SiI(OCH3)3 + CH3OH", "what": "Protolysis in the gas: the I of HI takes the place of CH3O on Si, and that leaves with its H.", "about": "One reaction of two uncharged molecules in the gas. The first is a precursor for atomic layer or chemical vapour deposition, a fragment of one or the product of its earlier exchanges, and the other a co-reactant, etchant, by-product or radical that it may meet. Such reactions run where doses overlap, and are only analogues of those on a surface. The reaction was listed by rule, so the same pair may react faster in another way, and its molecules may never have been made. Each is taken as a monomer, though some, such as BH3 and many of Al's, dimerise. Formulas show which atoms are joined, and no multiple bonds.", "method": {"program": "PySCF 2.15.1, in Gaussian basis sets with density fitting. Elements beyond Kr have scalar-relativistic core potentials, and lighter ones no relativity.", "search": "The learned potential OrbMol-v2 searched each molecule's shapes, conformers and spins. It sought the path from random guesses with the bonds half made, and by drawing the free molecules together, and followed each saddle down on both sides. Isomers of one complex are taken to interconvert freely.", "structures": "The lowest few forms of each molecule and the lowest path's saddles were relaxed in ωB97X-D3(BJ), in def2-TZVP with def2-SVP on C and H. So were that path's intermediates, and the reactants' complex and the deepest one where the potential binds them by over 34 kJ/mol, in one whole spin. That functional also gave the harmonic vibrations (by finite differences), the dipoles, the Mayer bond orders and the Hirshfeld charges, whose free atoms are spherical, spin-restricted Hartree–Fock ones.", "energies": "Single points on those structures in def2-TZVPD, with no counterpoise correction. ωB97M-V is the main method, and each molecule has the spin that is lowest in it. Open shells are unrestricted, and so is a singlet saddle, pair's complex or molecule with a partly filled d shell, where ωB97X-D3(BJ) finds that lower. Those states were tested for stability only in that functional, from which the others start. The d⁰ molecules of Cr, Ru and Os were tested too, unless a doubt says otherwise, but are taken as open shells only where all four functionals prefer that by 8 kJ/mol or more, since exact exchange favours it. Other singlet molecules are restricted and untested. r²SCAN has no exact exchange, and usually puts barriers too low. Spin–orbit coupling is left out, but for the levels of free O, OH and halogen atoms, which are from separate first-order PBE0 runs in our DFT code.", "CCSD(T)": "On restricted Hartree–Fock orbitals with a frozen core, in def2-TZVPP, plus MP2's change on going to def2-QZVPP. It isn't extrapolated to a complete basis. Transition metals' outer s and p shells, and the d shells of Ga to Br and In to I, are correlated in these valence bases with no counterpoise correction, which overbinds their saddles and complexes (by up to 26 kJ/mol, or 39%, in a few tests in MP2).", "thermal_terms": "Ideal gases at 1 bar, of rigid rotors with unscaled harmonic vibrations, each in one conformer. The entropy of modes under about 100 cm⁻¹ is damped by Grimme's formula. All the methods share these terms.", "rates": "Transition-state theory from the free reactants over each saddle, with Eckart's tunnelling. That is in series with their meeting, as hard spheres 5 Å across, and with the products' parting, by detailed balance with such a meeting (or for a single product, with its falling apart at kT/h). They're forward rates, in the limit of high pressure, with any complex in a steady state. An error of 10 kJ/mol changes one eightfold at 300 °C. The shared entropies' error can be tenfold too, and isn't in the spread."}, "known_errors": ["Against measurements on small molecules, ωB97M-V missed three of our five marks. Its reaction enthalpies are off by 7 kJ/mol on average (8%) in 27 cases with no transition metal, which passed, and by 20 (24%) in 14 with one, which missed. Its 16 rates of abstraction are off threefold on average, which passed. Its 12 other rates are off twentyfold, and their changes between like cases by 106%, which missed. The worst are its only two of transition metals: Ti(NMe2)4 with NH3 is ten million times too slow, for no known reason, and Fe(CO)4 with H2, which changes spin, 20,000 times too fast. Its 20 activation energies are off by 7 kJ/mol (42%), which missed. In that order CCSD(T), which lacks that Ti case, is off by 6%, 16%, elevenfold, eightfold and 21%. Four more cases have no calculated rate. Nearly all the rates are of silanes and germanes, and none is of Mo, W, Ru, Rh or Ir, nor of an exchange between centres, a silylation, an addition to an oxo or a transfer of O.", "In 47 random cases with a rate, most of them small, a separate search from other random starts gave one over ten times higher in 1 (2%), by 300,000 times, and over ten times lower in 2.", "DFT refines only the potential's lowest saddle for a stage, unless that fails. "], "molecules": {"Si(OCH3)4": {"spin": "singlet", "reacting_bonds": ["Si–O 1.63 Å, order 1.21"], "charges_e": ["Si +0.55"], "dipole_D": 0.01, "symmetry_number": 2}, "HI": {"spin": "singlet", "reacting_bonds": ["H–I 1.61 Å, order 0.99"], "dipole_D": 0.51, "symmetry_number": 1}, "SiI(OCH3)3": {"spin": "singlet", "reacting_bonds": ["Si–I 2.44 Å, order 1.07"], "charges_e": ["Si +0.48"], "dipole_D": 0.32, "symmetry_number": 3}, "CH3OH": {"spin": "singlet", "reacting_bonds": ["H–O 0.96 Å, order 0.98"], "dipole_D": 1.78, "symmetry_number": 1}}, "reaction_enthalpy_at_298_K_kJ_mol": {"ωB97M-V": 32.5, "PW6B95-D3(BJ)": 26.6, "PBE0-D3(BJ)": 20.3, "r²SCAN-D4": 30.7, "CCSD(T)": 31.4, "range": "12.2 kJ/mol, 43% of their mean size", "signs": "agree"}, "of_which_zero_point_kJ_mol": 11.3, "reaction_entropy_at_298_K_J_mol_K": 17.0, "ωB97M-V_reaction_free_energy_at_1_bar_kJ_mol": {"100 °C": 25.6, "200 °C": 23.1, "300 °C": 20.6, "400 °C": 18.0}, "paths": [{"whole_spin": "singlet", "tries": 200, "path": "The lowest found. A lower one may exist.", "stages": [{"saddle_between": "the reactants' complex and the products' complex, by descents on the potential, whose saddle is like this one", "imaginary_mode_cm-1": "71i", "enthalpy_over_the_free_reactants_at_298_K_kJ_mol": {"ωB97M-V": 76.1, "PW6B95-D3(BJ)": 70.4, "PBE0-D3(BJ)": 66.8, "r²SCAN-D4": 72.8, "range": "9.3 kJ/mol, 13% of their mean size", "signs": "agree"}, "of_which_zero_point_kJ_mol": 19.8, "entropy_at_298_K_J_mol_K": -169.4, "parting": ["Si–O 1.88 Å, order 0.70", "H–I 2.30 Å, order 0.16"], "forming": ["Si–I 2.80 Å, order 0.62", "H–O 0.99 Å, order 0.84"], "charge_on_the_first_reactants_atoms_e": 0.12, "structure_Å": "C 0.00 0.00 0.00; H 0.51 -0.84 0.51; H 0.67 0.39 -0.79; H -0.19 0.79 0.74; O -1.20 -0.42 -0.61; Si -2.31 -1.34 0.21; O -3.20 -1.34 -1.45; C -2.51 -1.74 -2.66; H -1.79 -0.95 -2.89; H -3.27 -1.82 -3.45; H -2.00 -2.69 -2.50; O -2.23 -0.54 1.63; C -2.83 -0.68 2.90; H -3.83 -0.22 2.91; H -2.19 -0.17 3.63; H -2.93 -1.74 3.19; O -1.70 -2.86 0.22; C -1.73 -3.76 1.31; H -1.23 -4.69 0.99; H -1.19 -3.35 2.18; H -2.76 -4.00 1.60; I -4.93 -2.11 0.81; H -4.05 -1.81 -1.30"}]}], "rates": {"°C": [100, 200, 300, 400], "log10_rate_constant_cm3_per_molecule_and_s": {"ωB97M-V": [-25.8, -23.2, -21.5, -20.3], "PW6B95-D3(BJ)": [-25.0, -22.6, -21.0, -19.9], "PBE0-D3(BJ)": [-24.5, -22.2, -20.7, -19.6], "r²SCAN-D4": [-25.3, -22.9, -21.2, -20.0], "range": [1.3, 1.0, 0.8, 0.7]}, "ωB97M-V_log10_chance_per_collision": [-16.2, -13.7, -12.1, -10.9], "ωB97M-V_limited_at_300_°C_by": "a saddle", "ωB97M-V_tunnelling_factor_at_the_highest_saddle": [1.0, 1.0, 1.0, 1.0]}, "run_times": ["search over shapes, conformers and spins, with the learned potential OrbMol-v2, 4 runs (2 to 21 atoms): 7 to 131 s each on 4 vCPUs (AMD EPYC, Intel Xeon).", "ωB97X-D3(BJ) relaxations and vibrations, and single points in four functionals, in PySCF, 2 runs (17 to 21 atoms): 818 to 1,217 s each on 8 vCPUs (AMD EPYC).", "ωB97X-D3(BJ) relaxations and vibrations, and single points in four functionals, in PySCF, 2 runs (2 to 6 atoms): 11 to 31 s each on 4 vCPUs (AMD EPYC).", "search for a reaction's path, with the learned potential OrbMol-v2, 2 runs (23 atoms): 983 to 1,203 s each on 16 vCPUs (AMD EPYC).", "ωB97X-D3(BJ) saddle search and vibrations, and single points in four functionals, in PySCF (23 atoms): 1,684 s on 16 vCPUs (AMD EPYC).", "CCSD(T) in a triple-zeta basis, and MP2 in that and a quadruple-zeta one, in PySCF, 2 runs (17 to 21 atoms): 3,148 to 3,160 s each on 32 vCPUs (AMD EPYC).", "CCSD(T) in a triple-zeta basis, and MP2 in that and a quadruple-zeta one, in PySCF, 2 runs (2 to 6 atoms): 5 to 21 s each on 4 vCPUs (AMD EPYC)."]}